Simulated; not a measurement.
{"property": "cleavage with guests", "host": "Ru", "host_structure": "hcp", "plane": "(0 0 0 1)", "guest": "Ti on Ru sites", "coverage": "3.95 per nm², which is 1 in 4 of the plane's own cells", "series": ["The cleavage of hcp Ru on (0 0 0 1), with guests on Ru sites, 1 in 4 cells", "The cleavage of hcp Ru on (0 0 0 1), with Ti on Ru sites"], "definition": "The guests lie in an ordered sheet at the cut. The work of separation is the energy to part the crystal at a cut, per unit area, and so is the sum of the two new faces' energies. The rigid one moves the two sides apart with no atom relaxed, and the traction is its slope with the opening. The relaxed work's change for each guest is the guest's energy on the new face less that in the crystal, which is the segregation energy in Rice and Wang's theory of embrittlement. A negative one weakens the crystal. The number of guests is fixed, as in a fast fracture, and every cell is neutral. The relaxed work takes them from their lowest form in the crystal to their lowest on a face, and the rigid one parts the crystal as it has relaxed around them. The rigid values are those of one cut. The cut one layer further along, or one that leaves the guests on the other half, can be weaker. Other defects of the same atoms in the crystal, such as an interstitial guest beside a vacancy, weren't searched, and may be lower. The z axis is the plane's normal, so a slab's upper face is (0 0 0 1).", "method": "r²SCAN in VASP 6.6.1 (a patched build), on 32 sites that are 17.0 Å thick, in a cell of 5.41 × 5.41 Å at 60°, with about 12.5 Å of vacuum once they're apart. The learned potential PET-MAD ranked the plane's cuts, of which r²SCAN's lowest was taken, and searched the clean faces for a reconstruction in this cell. It then relaxed the guest from the faces' outermost Ru sites, and from each sort of Ru site in the crystal, in 22 relaxations. r²SCAN relaxed the lowest forms, and every value and structure here is DFT's. In the crystal the plane's lattice and the cell's lean were held, and its height relaxed on the coarser mesh, so the traction at no opening isn't quite zero. Moments were tried with the guest in the crystal and on a face. In the guest's relaxations, the host's own atoms were given moments only on a face whose clean form has some. Proposed forms in which a layer peels off, or a whole dense plane of a clean face slides onto other sites, were left out, since in a metastable crystal they begin another phase. The slab's middle, with 8 of its atoms, was held as in the crystal. The rest was relaxed on 25 k-points, and the energy is on 75 k-points, with Methfessel–Paxton smearing of 0.16 eV and, where its faces differ, a dipole correction. A relaxation had that only if the slab has a gap and its two vacuum levels differ by over 1 eV. The closed cell has the same points in the plane, and its cut was opened by lengthening its third vector, with fewer points along that as it opens, which can move the curve's tail by up to 3% of the work. All values are from plane waves to 600 eV and the PAW datasets Ru_sv_GW and Ti_sv_GW. Stresses were corrected for the basis's Pulay stress. Moments, parallel on each face, were tried on any d elements among the atoms that lose bonds. A magnetic state is given if it's over 4 meV lower, so where moments are just setting in, a traction can be too high by a few per cent of the peak. PBEsol, RPBE and r²SCAN+rVV10 repeated the key energies, and the traction at r²SCAN's peak, as single points on its structures, strained to their own lattices, but for r²SCAN+rVV10, which is on r²SCAN's. The other functionals had the starting moments of r²SCAN's magnetic states, and tried no others. Bader's charges are from critic2. Neighbours are listed out to 3.22 Å, or to 1.22 times the nearest one's distance if that is more, and gaps are those on the k-mesh. There is no spin–orbit coupling, zero-point motion or temperature.", "known_errors": "On the cases calculated so far, the main method missed its check against published measurements, most of them taken from abstracts or at second hand: against solutes' measured enthalpies of segregation to elements' surfaces, the sign was right in 63 of 69. The size was off by 85% (0.33 eV) at the median of 30, and typically 1.7 times the measured one, and the order was right in 87% of the pairs whose measurements differ by over 30%. In a few tests, a finer k-mesh, a thicker slab or single points in a second code, our DFT code, moved a guest's change in the relaxed work by about 0.01 eV, or under 1% of its cell's work. A harder search of 9 random cases moved none by over 0.01 eV. Those forms are included, but a face, or a guest on a site, may have a lower one too. The changes in the rigid work and the traction depend far more on the guest's form, and on how it lies to the cut: with N in AlN, two equally low forms give the first as 0.0 and −1.0 eV. ", "change_in_the_relaxed_work_eV_per_guest": {"r2SCAN": -0.21, "PBEsol": -0.29, "RPBE": -0.18, "r2SCAN+rVV10": -0.26}, "agreement_on_that_change": "The methods agree on the sign. They span 0.11 eV, or 47% of their mean size.", "change_in_the_relaxed_work_percent": {"r2SCAN": -2.4, "PBEsol": -3.0, "RPBE": -2.3, "r2SCAN+rVV10": -2.5}, "change_in_the_rigid_work_eV_per_guest": {"r2SCAN": -0.2, "PBEsol": -0.26, "RPBE": -0.17, "r2SCAN+rVV10": -0.26}, "change_in_the_peak_traction_percent": {"r2SCAN": -4.6, "PBEsol": -5.1, "RPBE": -5.1, "r2SCAN+rVV10": -4.6}, "agreement_on_the_traction's_change": "The methods agree on the sign. They span 0.5 percentage points, or 10% of their mean size.", "relaxed_work_of_separation_J_per_m2": {"with_guests": {"r2SCAN": 5.6, "PBEsol": 5.94, "RPBE": 4.75, "r2SCAN+rVV10": 6.37}, "clean": {"r2SCAN": 5.74, "PBEsol": 6.12, "RPBE": 4.87, "r2SCAN+rVV10": 6.53}}, "peak_traction_GPa": {"with_guests": {"r2SCAN": 37.8, "PBEsol": 40.0, "RPBE": 33.1, "r2SCAN+rVV10": 40.1}, "clean": {"r2SCAN": 39.6, "PBEsol": 42.1, "RPBE": 34.9, "r2SCAN+rVV10": 42.0}}, "cut": {"bonds_broken_in_the_cell": "12 Ru–Ru of 2.64 Å", "outermost_atoms": "4 Ru on both faces", "gap_between_its_atomic_planes_ang": 2.13}, "perfect_crystal_r2SCAN": {"space_group": "P6_3/mmc (194)", "conventional_cell_to_which_the_indices_refer": {"a_ang": 2.704, "c_ang": 4.26, "gamma": 120.0}, "atoms": [{"element": "Ru", "neighbours_ang": "6 Ru at 2.641, 6 Ru at 2.704", "bader_charge_e": 0.0}]}, "guest_in_the_crystal_r2SCAN": {"distance_from_the_cut's_middle_ang": 1.09, "neighbours_ang": "6 Ru at 2.681, 6 Ru at 2.704", "bader_charge_e": 1.44, "expansion_along_the_normal_on_the_coarser_mesh_ang": 0.01, "that_on_the_finer_mesh_estimated_from_its_remaining_stress_ang": 0.07, "starts_on_the_coarser_mesh": [{"start": "one of the search's", "ended": "as the one given"}], "structure": {"cell_ang": [[5.408, 0.0, 0.0], [2.704, 4.684, 0.0], [0.0, 0.0, 17.054]], "atoms_ang": ["Ru -1.352 -0.790 1.107", "Ru -1.352 0.781 3.194", "Ru -1.352 -0.779 5.339", "Ru -1.352 0.781 7.461", "Ru -1.352 -0.779 9.583", "Ru -1.352 0.781 11.728", "Ru -1.352 -0.790 13.815", "Ru 0.008 1.566 1.107", "Ru -0.013 3.130 3.225", "Ru -0.002 1.560 5.339", "Ru -0.002 3.124 7.461", "Ru -0.002 1.560 9.583", "Ru -0.013 3.130 11.697", "Ru 0.008 1.566 13.815", "Ru -0.012 3.129 15.988", "Ru 1.352 -0.781 1.048", "Ru 1.352 0.766 3.225", "Ru 1.352 -0.781 5.333", "Ru 1.352 0.778 7.461", "Ru 1.352 -0.781 9.589", "Ru 1.352 0.766 11.697", "Ru 1.352 -0.781 13.874", "Ru 1.352 0.767 15.988", "Ru 2.696 1.566 1.107", "Ru 2.717 3.130 3.225", "Ru 2.706 1.560 5.339", "Ru 2.707 3.124 7.461", "Ru 2.706 1.560 9.583", "Ru 2.717 3.130 11.697", "Ru 2.696 1.566 13.815", "Ru 2.716 3.129 15.988", "Ti -1.352 0.781 15.988"]}}, "guest_on_a_face_r2SCAN": {"face": "upper", "height_over_the_host's_outermost_atom_ang": 0.08, "neighbours_ang": "3 Ru at 2.650, 6 Ru at 2.705", "bader_charge_e": 1.35, "work_function_eV": {"upper_face": 4.77, "lower_face": 4.98}, "starts_on_the_coarser_mesh": [{"start": "one of the search's", "ended": "as the one given"}], "structure": {"cell_ang": [[5.408, 0.0, 0.0], [2.704, 4.684, 0.0], [0.0, 0.0, 27.4]], "atoms_ang": ["Ru -1.351 -0.783 6.333", "Ru -1.351 0.781 8.382", "Ru -1.351 -0.780 10.515", "Ru -1.351 0.781 12.641", "Ru -1.351 -0.781 14.771", "Ru -1.351 0.781 16.902", "Ru -1.351 -0.764 19.021", "Ru 0.003 1.562 6.333", "Ru 0.000 3.123 8.373", "Ru 0.000 1.561 10.515", "Ru 0.001 3.122 12.641", "Ru 0.001 1.561 14.771", "Ru -0.015 3.131 16.877", "Ru -0.013 1.553 19.021", "Ru 0.003 3.121 21.096", "Ru 1.353 -0.781 6.343", "Ru 1.353 0.780 8.373", "Ru 1.353 -0.781 10.517", "Ru 1.353 0.781 12.641", "Ru 1.353 -0.781 14.771", "Ru 1.353 0.763 16.877", "Ru 1.353 -0.781 19.066", "Ru 1.353 0.783 21.096", "Ru 2.703 1.562 6.333", "Ru 2.706 3.123 8.373", "Ru 2.706 1.561 10.515", "Ru 2.705 3.122 12.641", "Ru 2.705 1.561 14.771", "Ru 2.721 3.131 16.877", "Ru 2.719 1.553 19.021", "Ru 2.703 3.121 21.096", "Ti -1.351 0.781 21.174"]}}, "clean_slab_r2SCAN": {"work_function_eV": 4.99, "largest_move_from_the_crystal's_sites_ang": 0.09}, "rigid_opening_with_guests_r2SCAN": {"columns": ["opening_ang", "energy_J_per_m2", "traction_GPa"], "rows": ["0 | 0.0 | -0.68", "0.25 | 0.444 | 30.4", "0.45 | 1.135 | 37.2", "0.55 | 1.51 | 37.8", "0.65 | 1.885 | 37.3", "0.9 | 2.771 | 33.3", "1.4 | 4.143 | 21.6", "2.2 | 5.256 | 8.01", "apart | 5.79 | –"]}, "rigid_opening_clean_r2SCAN": {"columns": ["opening_ang", "energy_J_per_m2", "traction_GPa"], "rows": ["0 | 0.0 | 0.15", "0.25 | 0.514 | 33.9", "0.45 | 1.261 | 39.5", "0.5 | 1.456 | 39.6", "0.65 | 2.04 | 38.6", "0.9 | 2.95 | 34.0", "1.4 | 4.334 | 21.6", "2.2 | 5.421 | 7.57", "apart | 5.916 | –"]}, "run_times": ["r²SCAN relaxation of the crystal, in VASP (2 atoms): 491 s on 16 vCPUs (AMD EPYC).", "a search of cuts and their faces on the learned potential PET-MAD (8 atoms): 147 s on 16 vCPUs (AMD EPYC).", "r²SCAN relaxation of a slab, in VASP (8 atoms): 353 s on 16 vCPUs (AMD EPYC).", "r²SCAN trial of moments, in VASP (8 atoms): 485 s on 16 vCPUs (AMD EPYC).", "r²SCAN relaxation of a slab, from a shake, in VASP (8 atoms): 817 s on 16 vCPUs (AMD EPYC).", "a search of faces in a wider cell on the learned potential PET-MAD (32 atoms): 318 s on 16 vCPUs (AMD EPYC).", "r²SCAN relaxation of a slab, in VASP, 2 runs (32 atoms): 569 to 1,891 s each on 32 vCPUs (AMD EPYC).", "r²SCAN trial of moments, in VASP, 3 runs (32 atoms): 2,067 to 3,075 s each on 32 vCPUs (AMD EPYC).", "r²SCAN relaxation of a slab, from a shake, in VASP (32 atoms): 7,187 s on 32 vCPUs (AMD EPYC).", "a search of a guest's sites on the learned potential PET-MAD (32 atoms): 78 s on 16 vCPUs (AMD EPYC).", "r²SCAN single point of the closed cell, in VASP, 3 runs (32 atoms): 388 to 1,122 s each on 32 vCPUs (AMD EPYC, Intel Xeon).", "r²SCAN single point of a slab, in VASP, 4 runs (32 atoms): 1,122 to 4,984 s each on 32 vCPUs (AMD EPYC, Intel Xeon).", "r²SCAN single point of a partly opened cut, in VASP, 14 runs (32 atoms): 675 to 1,865 s each on 32 vCPUs (AMD EPYC, Intel Xeon).", "PBEsol relaxation of the crystal, in VASP (2 atoms): 73 s on 16 vCPUs (AMD EPYC).", "PBEsol single point of the closed cell, in VASP, 2 runs (32 atoms): 603 to 698 s each on 32 vCPUs (AMD EPYC).", "PBEsol single point of a slab, in VASP, 4 runs (32 atoms): 513 to 966 s each on 32 vCPUs (AMD EPYC, Intel Xeon).", "PBEsol single point of a partly opened cut, in VASP, 2 runs (32 atoms): 635 to 642 s each on 32 vCPUs (AMD EPYC).", "RPBE relaxation of the crystal, in VASP (2 atoms): 80 s on 16 vCPUs (AMD EPYC).", "RPBE single point of the closed cell, in VASP, 2 runs (32 atoms): 591 to 992 s each on 32 vCPUs (AMD EPYC, Intel Xeon).", "RPBE single point of a slab, in VASP, 4 runs (32 atoms): 513 to 1,389 s each on 32 vCPUs (AMD EPYC, Intel Xeon).", "RPBE single point of a partly opened cut, in VASP, 2 runs (32 atoms): 788 to 1,045 s each on 32 vCPUs (AMD EPYC, Intel Xeon).", "r²SCAN+rVV10 single point of the closed cell, in VASP, 2 runs (32 atoms): 745 to 766 s each on 32 vCPUs (AMD EPYC).", "r²SCAN+rVV10 single point of a slab, in VASP, 4 runs (32 atoms): 769 to 2,100 s each on 32 vCPUs (AMD EPYC).", "r²SCAN+rVV10 single point of a partly opened cut, in VASP, 2 runs (32 atoms): 1,234 to 1,291 s each on 32 vCPUs (AMD EPYC, Intel Xeon).", "r²SCAN relaxation of the crystal with its guest, in VASP (32 atoms): 1,751 s on 32 vCPUs (AMD EPYC)."]}